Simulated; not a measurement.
{"formula": "Y7P3", "space_group": "P6_3mc", "property": "orbital make-up of the electronic states", "method": {"name": "r²SCAN+rVV10, with Löwdin's projections of the states", "program": "our DFT code", "known_error": "In our tests on 61 crystals, our DFT code and VASP agreed within 0.05 eV on a centre and 1 point on a share nine times in ten, but another choice of orbitals often changes a share by 10 to 60% of itself, and typically moves a centre by 0.1 eV, or by 0.3 for an early metal's d and 0.7 for a metal's p."}, "notes": ["Our DFT code projects the states on free atoms' orbitals, made orthogonal by Löwdin's method, and our own script averages over energy, so counts and shares are approximate.", "A shell's centre is the mean energy of the middle 80% of its filled states, over all its element's atoms, and its marks are the means around their 10% and 90% points. Its count includes its share of the bonds, so a formally empty shell has one too.", "Energies are from the Fermi level, and states are counted down to −17 eV. A shell may have gaps between its marks, so its centre is a mean and needn't be a level. Weight in a distant band can pull a mark far out, and the centre too.", "Densities of states are of both spins, and are converged to about 5%, except beside narrow peaks and in dips. Those at the Fermi level are averaged over about 0.1 eV, so beside a steep edge they take in its tail.", "The rest of the states lies in shells that aren't named, such as most elements' outer s, or in no orbital, as between the atoms. Most metals' empty p shells aren't projected on, so their neighbours' counts and shares take in part of that weight.", "The d shell of Y is wide enough to take in part of the neighbours' states, so its weight in the filled states and at the Fermi level can be too high."], "caution": "The crystal's structure or ground state is in some doubt; see the notes after the results.", "values": {"filled_shells": {"Y 4d": {"electrons_per_atom": 2.1, "centre_eV": -1.83, "lower_mark_eV": -6.0, "upper_mark_eV": -0.3}, "P 3p": {"electrons_per_atom": 3.9, "centre_eV": -3.57, "lower_mark_eV": -4.6, "upper_mark_eV": -2.6}}, "states_at_the_fermi_level_per_eV_per_atom": 0.68, "mean_states_per_eV_per_atom_in_ranges_from_the_fermi_level": {"−1.5 to 0 eV": 0.71, "−0.3 to 0 eV": 0.66, "0 to 0.3 eV": 0.85, "0 to 1.5 eV": 0.94}, "shares_at_the_fermi_level_percent": {"Y 4d": 85, "P 3p": 4, "the rest": 11}, "states_at_the_fermi_level_per_eV_per_atom_of_its_element": {"Y 4d": 0.82, "P 3p": 0.1}}, "structure": {"cell": {"a": 9.574, "c": 6.34}, "sites": [["Y", "2b", "1/3", "2/3", 0], ["Y", "6c", 0.1215, 0.8785, 0.1531], ["Y", "6c", 0.4613, 0.5387, 0.4497], ["P", "6c", 0.1922, 0.8078, 0.7456]], "relaxed_in": "r²SCAN+rVV10", "starting_structure": "a guess, made by putting other elements into another crystal's structure, and relaxing or resizing it with learned potentials"}, "ground_state": {"method": "r²SCAN+rVV10", "program": "our DFT code", "energy_above_hull_meV_per_atom": 79, "magnetic_order": "ferromagnetic", "kind_of_order_is_decided_in_this_method": false}, "notes_on_the_results": {"notes": ["Within 1.5 eV of the Fermi level the density of states, per eV and atom and averaged over about 0.1 eV, is highest (1.18) at +0.75 eV. It stays above half of that from −0.08 to +1.28 eV. Within 1.5 eV of the Fermi level it is lowest (0.39) at the lower end of that range.", "The remaining notes are on the crystal's structure and ground state.", "The magnetic order is undecided, since a rougher run with opposed spins, which are slight within the atomic spheres, ended near or below parallel spins and wasn't followed up. DFT often gives a metal weak moments that the real one lacks, so this one's may not be real."]}, "run_times": {"this_property": ["Our DFT code, r²SCAN+rVV10 single point with density of states (20 atoms, 150 k-points, 704-point k-mesh for the density of states, spin-polarised): 2.4 min on 16 vCPUs (AMD EPYC)."]}}